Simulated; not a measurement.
{"reaction": "MoO2(acac)2 + SiH3N(CH3)2 → MoO2(N(CH3)2)(acac) + SiH3OC(CH3)(CHC(CH3)(O))", "what": "Exchange of ligands in the gas: acac on Mo changes places with N(CH3)2 on the Si of SiH3N(CH3)2.", "abbreviations": {"acac": "acetylacetonate, C5H7O2"}, "about": "One reaction of two uncharged molecules in the gas. The first is a precursor for atomic layer or chemical vapour deposition, a fragment of one or the product of its earlier exchanges, and the other a co-reactant, etchant, by-product or radical that it may meet. Such reactions run where doses overlap, and are only analogues of those on a surface. The reaction was listed by rule, so the same pair may react faster in another way, and its molecules may never have been made. Each is taken as a monomer, though some, such as BH3 and many of Al's, dimerise. Formulas show which atoms are joined, and no multiple bonds.", "method": {"program": "PySCF 2.15.1, in Gaussian basis sets with density fitting. Elements beyond Kr have scalar-relativistic core potentials, and lighter ones no relativity.", "search": "The learned potential OrbMol-v2 searched each molecule's shapes, conformers and spins. It sought the path from random guesses with the bonds half made, and by drawing the free molecules together, and followed each saddle down on both sides. Isomers of one complex are taken to interconvert freely.", "structures": "The lowest few forms of each molecule and the lowest path's saddles were relaxed in ωB97X-D3(BJ), in def2-TZVP with def2-SVP on C and H. So were that path's intermediates, and the reactants' complex and the deepest one where the potential binds them by over 34 kJ/mol, in one whole spin. That functional also gave the harmonic vibrations (by finite differences), the dipoles, the Mayer bond orders and the Hirshfeld charges, whose free atoms are spherical, spin-restricted Hartree–Fock ones. A structure that is marked as repeated is ωB97X-V's instead, as are its vibrations.", "energies": "Single points on those structures in def2-TZVPD, with no counterpoise correction. ωB97M-V is the main method, and each molecule has the spin that is lowest in it. Open shells are unrestricted, and so is a singlet saddle, pair's complex or molecule with a partly filled d shell, where ωB97X-D3(BJ) finds that lower. Those states were tested for stability only in that functional, from which the others start. The d⁰ molecules of Cr, Ru and Os were tested too, unless a doubt says otherwise, but are taken as open shells only where all four functionals prefer that by 8 kJ/mol or more, since exact exchange favours it. Other singlet molecules are restricted and untested. r²SCAN has no exact exchange, and usually puts barriers too low. Spin–orbit coupling is left out, but for the levels of free O, OH and halogen atoms, which are from separate first-order PBE0 runs in our DFT code.", "thermal_terms": "Ideal gases at 1 bar, of rigid rotors with unscaled harmonic vibrations, each in one conformer. The entropy of modes under about 100 cm⁻¹ is damped by Grimme's formula. All the methods share these terms.", "rates": "Transition-state theory from the free reactants over each saddle, with Eckart's tunnelling. That is in series with their meeting, as hard spheres 5 Å across, and with the products' parting, by detailed balance with such a meeting (or for a single product, with its falling apart at kT/h). They're forward rates, in the limit of high pressure, with any complex in a steady state. An error of 10 kJ/mol changes one eightfold at 300 °C. The shared entropies' error can be tenfold too, and isn't in the spread."}, "known_errors": ["Against measurements on small molecules, ωB97M-V missed three of our five marks. Its reaction enthalpies are off by 7 kJ/mol on average (8%) in 27 cases with no transition metal, which passed, and by 20 (24%) in 14 with one, which missed. Its 16 rates of abstraction are off threefold on average, which passed. Its 12 other rates are off twentyfold, and their changes between like cases by 106%, which missed. The worst are its only two of transition metals: Ti(NMe2)4 with NH3 is ten million times too slow, for no known reason, and Fe(CO)4 with H2, which changes spin, 20,000 times too fast. Its 20 activation energies are off by 7 kJ/mol (42%), which missed. In that order CCSD(T), which lacks that Ti case, is off by 6%, 16%, elevenfold, eightfold and 21%. Four more cases have no calculated rate. Nearly all the rates are of silanes and germanes, and none is of Mo, W, Ru, Rh or Ir, nor of an exchange between centres, a silylation, an addition to an oxo or a transfer of O.", "In 47 random cases with a rate, most of them small, a separate search from other random starts gave one over ten times higher in 1 (2%), by 300,000 times, and over ten times lower in 2.", "DFT refines only the potential's lowest saddle for a stage, unless that fails. "], "molecules": {"MoO2(acac)2": {"spin": "singlet", "reacting_bonds": ["Mo–O 2.00 Å, order 0.58; summed over that group's 2 donor atoms, 0.95"], "charges_e": ["Mo +0.93"], "dipole_D": 7.13, "symmetry_number": 2}, "SiH3N(CH3)2": {"spin": "singlet", "reacting_bonds": ["Si–N 1.72 Å, order 1.11"], "charges_e": ["Si +0.34"], "dipole_D": 1.06, "symmetry_number": 1}, "MoO2(N(CH3)2)(acac)": {"spin": "singlet", "reacting_bonds": ["Mo–N 1.92 Å, order 1.09"], "charges_e": ["Mo +0.91"], "dipole_D": 6.08, "symmetry_number": 1}, "SiH3OC(CH3)(CHC(CH3)(O))": {"spin": "singlet", "reacting_bonds": ["Si–O 1.70 Å, order 0.90; summed over that group's 2 donor atoms, 1.13"], "charges_e": ["Si +0.35"], "dipole_D": 3.84, "symmetry_number": 1}}, "reaction_enthalpy_at_298_K_kJ_mol": {"ωB97M-V": 54.5, "PW6B95-D3(BJ)": 47.0, "PBE0-D3(BJ)": 46.4, "r²SCAN-D4": 52.4, "range": "8.1 kJ/mol, 16% of their mean size", "signs": "agree"}, "of_which_zero_point_kJ_mol": 1.7, "reaction_entropy_at_298_K_J_mol_K": 13.5, "ωB97M-V_reaction_free_energy_at_1_bar_kJ_mol": {"100 °C": 49.6, "200 °C": 48.5, "300 °C": 47.5, "400 °C": 46.5}, "paths": [{"whole_spin": "singlet", "tries": 192, "path": "The lowest found. A lower one may exist.", "stages": [{"saddle_between": "the reactants' complex and an intermediate with both the old and the new bonds, by descents on the potential, whose saddle is like this one", "imaginary_mode_cm-1": "81i", "enthalpy_over_the_free_reactants_at_298_K_kJ_mol": {"ωB97M-V": 64.9, "PW6B95-D3(BJ)": 67.8, "PBE0-D3(BJ)": 78.1, "r²SCAN-D4": 69.3, "range": "13.2 kJ/mol, 19% of their mean size", "signs": "agree"}, "of_which_zero_point_kJ_mol": 11.4, "entropy_at_298_K_J_mol_K": -224.3, "parting": ["Mo–O 2.23 Å, order 0.39; summed over that group's 2 donor atoms, 0.55", "Si–N 1.84 Å, order 0.77"], "forming": ["Mo–N 2.29 Å, order 0.44", "Si–O 2.11 Å, order 0.31"], "charge_on_the_first_reactants_atoms_e": 0.0, "structure_Å": "Mo 0.00 0.00 0.00; C 1.44 -1.63 -3.85; H 1.21 -0.62 -4.21; H 1.12 -2.37 -4.60; H 2.53 -1.69 -3.70; C 0.75 -1.82 -2.51; O 1.16 -1.05 -1.58; C -0.25 -2.80 -2.37; H -0.53 -3.39 -3.25; C -0.82 -3.10 -1.14; C -1.83 -4.22 -1.00; H -1.46 -4.97 -0.29; H -2.76 -3.81 -0.59; H -2.04 -4.70 -1.97; O -0.51 -2.47 -0.08; C 1.26 2.98 -2.99; H 0.77 2.45 -3.82; H 0.58 3.78 -2.66; H 2.20 3.43 -3.34; C 1.48 2.03 -1.84; O 0.41 1.49 -1.41; C 2.77 1.80 -1.35; H 3.60 2.31 -1.83; C 3.01 0.98 -0.24; C 4.42 0.81 0.28; H 4.70 -0.26 0.18; H 4.45 1.06 1.35; H 5.15 1.42 -0.26; O 2.11 0.37 0.40; O -1.46 -0.19 -0.79; O -0.41 1.16 1.13; C 0.57 -0.51 3.04; H 1.37 0.22 2.88; H -0.36 0.02 3.27; H 0.82 -1.16 3.90; N 0.41 -1.33 1.82; C 1.64 -2.16 1.67; H 1.69 -2.90 2.48; H 1.63 -2.67 0.70; H 2.52 -1.50 1.71; Si -1.02 -2.49 1.97; H -2.32 -1.96 1.50; H -1.16 -2.39 3.47; H -0.75 -3.94 1.83"}, {"imaginary_mode_cm-1": "108i", "enthalpy_over_the_free_reactants_at_298_K_kJ_mol": {"ωB97M-V": 19.3, "PW6B95-D3(BJ)": 16.6, "PBE0-D3(BJ)": 22.5, "r²SCAN-D4": 26.2, "range": "9.6 kJ/mol, 45% of their mean size", "signs": "agree"}, "of_which_zero_point_kJ_mol": 8.9, "entropy_at_298_K_J_mol_K": -210.4, "parting": ["Mo–O 2.55 Å, order 0.17", "Si–N 2.85 Å, order 0.08"], "forming": ["Mo–N 1.98 Å, order 0.90", "Si–O 1.72 Å, order 0.86; summed over that group's 2 donor atoms, 0.98"], "charge_on_the_first_reactants_atoms_e": 0.04, "structure_Å": "Mo 0.00 0.00 0.00; C 1.88 -4.01 -0.19; H 1.19 -4.42 0.57; H 1.48 -4.28 -1.18; H 2.88 -4.45 -0.05; C 1.89 -2.51 -0.05; O 0.79 -1.93 -0.33; C 3.05 -1.83 0.34; H 3.96 -2.40 0.50; C 3.10 -0.43 0.41; C 4.42 0.27 0.64; H 5.22 -0.43 0.91; H 4.30 1.04 1.42; H 4.69 0.79 -0.29; O 2.09 0.33 0.29; C 1.67 0.57 3.45; H 1.60 1.04 4.44; H 1.38 1.27 2.66; H 2.72 0.28 3.28; C 0.83 -0.68 3.36; O 0.45 -1.10 2.26; C 0.55 -1.39 4.59; H 0.98 -0.98 5.51; C -0.14 -2.57 4.71; C -0.23 -3.29 6.03; H -1.28 -3.39 6.32; H 0.18 -4.31 5.90; H 0.32 -2.77 6.82; O -0.77 -3.20 3.74; O -0.01 0.55 -1.58; O -0.34 1.33 0.97; C -2.12 -1.78 -0.99; H -2.38 -1.22 -1.91; H -1.28 -2.45 -1.21; H -2.99 -2.39 -0.71; N -1.78 -0.86 0.09; C -2.94 -0.08 0.51; H -2.68 0.57 1.36; H -3.76 -0.75 0.82; H -3.31 0.56 -0.31; Si -1.55 -2.57 2.36; H -2.83 -3.35 2.34; H -0.78 -3.06 1.22; H -1.95 -1.20 2.75"}]}], "rates": {"°C": [100, 200, 300, 400], "log10_rate_constant_cm3_per_molecule_and_s": {"ωB97M-V": [-27.3, -25.2, -23.8, -22.8], "PW6B95-D3(BJ)": [-27.7, -25.5, -24.1, -23.1], "PBE0-D3(BJ)": [-29.1, -26.6, -25.0, -23.9], "r²SCAN-D4": [-27.9, -25.7, -24.2, -23.2], "range": [1.8, 1.4, 1.2, 1.1]}, "ωB97M-V_log10_chance_per_collision": [-17.7, -15.7, -14.4, -13.4], "ωB97M-V_limited_at_300_°C_by": "a saddle", "ωB97M-V_tunnelling_factor_at_the_highest_saddle": [1.0, 1.0, 1.0, 1.0]}, "run_times": ["search over shapes, conformers and spins, with the learned potential OrbMol-v2, 2 runs (26 to 31 atoms): 103 to 189 s each on 16 vCPUs (AMD EPYC, Intel Xeon).", "ωB97X-D3(BJ) relaxations and vibrations, and single points in four functionals, in PySCF (31 atoms): 3,719 s on 32 vCPUs (AMD EPYC).", "search over shapes, conformers and spins, with the learned potential OrbMol-v2, 2 runs (13 to 18 atoms): 20 to 99 s each on 4 vCPUs (AMD EPYC).", "ωB97X-D3(BJ) relaxations and vibrations, and single points in four functionals, in PySCF (13 atoms): 245 s on 4 vCPUs (AMD EPYC).", "ωB97X-D3(BJ) relaxations and vibrations, and single points in four functionals, in PySCF (26 atoms): 3,488 s on 16 vCPUs (AMD EPYC).", "ωB97X-D3(BJ) relaxations and vibrations, and single points in four functionals, in PySCF (18 atoms): 952 s on 8 vCPUs (AMD EPYC).", "search for a reaction's path, with the learned potential OrbMol-v2 (44 atoms): 4,262 s on 16 vCPUs (AMD EPYC).", "ωB97X-D3(BJ) saddle search and vibrations, and single points in four functionals, in PySCF, 2 runs (44 atoms): 14,761 to 16,420 s each on 32 vCPUs (AMD EPYC).", "ωB97X-D3(BJ) relaxation of a complex, its vibrations, and single points in four functionals, in PySCF (44 atoms): 15,454 s on 32 vCPUs (AMD EPYC).", "ωB97X-V relaxation of a complex, its vibrations, and single points in four functionals, in PySCF (44 atoms): 35,608 s on 32 vCPUs (AMD EPYC).", "search for a reaction's path, with the learned potential OrbMol-v2 (44 atoms): 2,407 s on 32 vCPUs (AMD EPYC)."]}